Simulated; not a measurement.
{"series": "Light impurities in RuTi, at Ru vacancies", "what_changes": "the guest", "about": "These values are gathered from the members' own records, and the series may have further members that aren't given here. A pair of members is compared in the methods that have both. The methods disagree on it if two put it in opposite orders, each by more than any stated margin, and it's otherwise too close to tell if one is within that margin. Signs are counted likewise. A percentage is null where the mean size is within the margin. Agreement between methods doesn't show that they're right.", "quantities": [{"quantity": "the static solution energy from the guest's element, with the removed atom going to its own pure element, in eV", "methods_and_checks": ["Calculated in VASP, in an ideal crystal, at r²SCAN's structures, which began from learned potentials' searches. The other methods are single points. We found no sound measurement for this sort of guest and host, so these values are unchecked."], "members": [{"member": "H", "note": "The guest's element is taken as H₂ gas.", "r²SCAN": 2.4, "r²SCAN+rVV10": 2.47, "PBEsol": 2.16, "RPBE": 2.25}, {"member": "C", "note": "The guest's element is taken as diamond, which is not its standard state.", "r²SCAN": 3.34, "r²SCAN+rVV10": 3.46, "PBEsol": 3.15, "RPBE": 2.89}, {"member": "N", "note": "The guest's element is taken as N₂ gas.", "r²SCAN": 0.94, "r²SCAN+rVV10": 0.91, "PBEsol": 0.61, "RPBE": 1.1}, {"member": "O", "note": "The guest's element is taken as O₂ gas.", "r²SCAN": -1.24, "r²SCAN+rVV10": -1.27, "PBEsol": -1.37, "RPBE": -0.9}, {"member": "F", "note": "The guest's element is taken as F₂ gas.", "r²SCAN": -0.06, "r²SCAN+rVV10": -0.06, "PBEsol": 0.08, "RPBE": 0.3}, {"member": "Cl", "note": "The guest's element is taken as Cl₂ gas.", "r²SCAN": 3.34, "r²SCAN+rVV10": 3.23, "PBEsol": 2.86, "RPBE": 3.37}], "agreement": {"margin": 0.03, "all methods": {"on_each_member's_sign": {"agree": 5, "disagree": 1}, "on_each_pair's_order": {"agree": 14, "disagree": 1}}, "r²SCAN+rVV10 against r²SCAN": {"on_each_member's_sign": {"agree": 6, "disagree": 0}, "on_each_pair's_order": {"agree": 14, "disagree": 0, "too_close_to_tell": 1}, "mean_difference": 0.00333, "mean_absolute_difference_as_percent_of_the_mean_size": 3.2, "mean_absolute_difference_in_changes_between_members_as_percent_of_their_mean_size": 4.3}, "PBEsol against r²SCAN": {"on_each_member's_sign": {"agree": 5, "disagree": 1}, "on_each_pair's_order": {"agree": 14, "disagree": 0, "too_close_to_tell": 1}, "mean_difference": -0.205, "mean_absolute_difference_as_percent_of_the_mean_size": 13.3, "mean_absolute_difference_in_changes_between_members_as_percent_of_their_mean_size": 10.9}, "RPBE against r²SCAN": {"on_each_member's_sign": {"agree": 5, "disagree": 1}, "on_each_pair's_order": {"agree": 14, "disagree": 0, "too_close_to_tell": 1}, "mean_difference": 0.0483, "mean_absolute_difference_as_percent_of_the_mean_size": 13.2, "mean_absolute_difference_in_changes_between_members_as_percent_of_their_mean_size": 16.3}}}, {"quantity": "the static binding energy of an interstitial guest to the vacancy, positive where they attract, in eV", "methods_and_checks": ["Calculated in VASP, in an ideal crystal, at r²SCAN's structures, which began from learned potentials' searches. The other methods are single points. We found no sound measurement for this sort of guest and host, so these values are unchecked."], "members": [{"member": "H", "r²SCAN": 0.98, "r²SCAN+rVV10": 1.01, "PBEsol": 0.92, "RPBE": 0.86}, {"member": "C", "r²SCAN": 0.99, "r²SCAN+rVV10": 1.06, "PBEsol": 1.0, "RPBE": 0.87}, {"member": "N", "r²SCAN": 1.72, "r²SCAN+rVV10": 1.78, "PBEsol": 1.7, "RPBE": 1.59}, {"member": "O", "r²SCAN": 2.54, "r²SCAN+rVV10": 2.61, "PBEsol": 2.54, "RPBE": 2.39}, {"member": "F", "r²SCAN": 3.55, "r²SCAN+rVV10": 3.65, "PBEsol": 3.57, "RPBE": 3.35}, {"member": "Cl", "r²SCAN": 4.6, "r²SCAN+rVV10": 4.77, "PBEsol": 4.61, "RPBE": 4.26}], "agreement": {"margin": 0.03, "all methods": {"on_each_member's_sign": {"agree": 6, "disagree": 0}, "on_each_pair's_order": {"agree": 14, "disagree": 0, "too_close_to_tell": 1}}, "r²SCAN+rVV10 against r²SCAN": {"on_each_member's_sign": {"agree": 6, "disagree": 0}, "on_each_pair's_order": {"agree": 14, "disagree": 0, "too_close_to_tell": 1}, "mean_difference": 0.0833, "mean_absolute_difference_as_percent_of_the_mean_size": 3.5, "mean_absolute_difference_in_changes_between_members_as_percent_of_their_mean_size": 3.1}, "PBEsol against r²SCAN": {"on_each_member's_sign": {"agree": 6, "disagree": 0}, "on_each_pair's_order": {"agree": 14, "disagree": 0, "too_close_to_tell": 1}, "mean_difference": -0.00667, "mean_absolute_difference_as_percent_of_the_mean_size": 0.8, "mean_absolute_difference_in_changes_between_members_as_percent_of_their_mean_size": 1.9}, "RPBE against r²SCAN": {"on_each_member's_sign": {"agree": 6, "disagree": 0}, "on_each_pair's_order": {"agree": 14, "disagree": 0, "too_close_to_tell": 1}, "mean_difference": -0.177, "mean_absolute_difference_as_percent_of_the_mean_size": 7.4, "mean_absolute_difference_in_changes_between_members_as_percent_of_their_mean_size": 5.1}}}]}